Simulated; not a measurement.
{"title": "Rh dissolved in ordered TiTaN₂", "series": ["Guests in ordered TiTaN₂, between the sites", "Guests in ordered TiTaN₂, on the N site", "Guests in ordered TiTaN₂, on the Ta site", "Guests in ordered TiTaN₂, on the Ti site", "Rh in conducting nitrides, between the sites", "Rh in conducting nitrides, on a metal's site", "Rh in conducting nitrides, on a non-metal's site"], "method": "Plane-wave PAW DFT in our DFT code, in a neutral periodic cell of the ideal crystal, of fixed size, at 0 K, with no zero-point energy or spin–orbit coupling. The learned potential PET-OMat-S 1.0 proposed starting structures, and gives none of the values. r²SCAN relaxed them with quicker settings: a 2×2×2 k-mesh, a smearing of 0.2 eV, coarser grids, larger cores for a host's late metals, and plane waves that fade out around 390 eV. r²SCAN's energies are single points at those structures, on a 6×6×6 mesh (interpolated from a coarser one) with that cutoff at 510 eV and a search for lower electronic and magnetic states, and are extrapolated from a smearing of 0.1 eV to none. PBEsol, RPBE and optB86b-vdW gave single points on the coarse mesh, with spin only where r²SCAN has moments and with those structures stretched to each one's own lattice, and take r²SCAN's correction for the mesh. Tantalum has 13 valence electrons.", "definitions": "A solution energy is that of putting one guest atom in the crystal, and is positive where that costs energy. The guest comes from face-centred cubic Rh. A removed host atom joins its own pure element (hexagonal close-packed Ti; body-centred cubic Ta; N₂ gas), so energies for different sites aren't for one equilibrium. A relaxation volume is by how much the defect would swell the crystal at a fixed shape (which the bulk modulus also assumes), from the cell's pressure. The strain energy is roughly what that swelling would take off the solution energy, and hasn't been taken off.", "known_errors": "These solution energies haven't been checked against measurements. In tests, a final mesh 1.6 times as dense moved 9 solution energies by 0.03 eV on average (0.9% of their size, and 0.06 eV at most). Cells of twice the size moved 15 solution energies by 0.05 eV on average (1.4% of their size, and 0.19 eV at most). VASP in our DFT code's place moved 9 solution energies by 0.01 eV on average (0.3% of their size, and 0.03 eV at most).", "host": {"name": "ordered TiTaN₂", "structure": "rock salt with its two metals in the γ-LiFeO₂ order, as a model of the random alloy", "space_group": "I4_1/amd (141)", "r²SCAN lattice constants, Å": [4.319, 4.319, 8.647], "r²SCAN bulk modulus, GPa": 322, "supercell": "128 sites, at least 12.22 Å from their images", "formation energy, eV per atom": {"r²SCAN": -1.5, "PBEsol": -1.53, "RPBE": -1.12, "optB86b-vdW": -1.53}, "r²SCAN mean Bader charges, e": {"Ti": 1.74, "Ta": 2.06, "N": -1.9}}, "sites": {"on the Ti site": {"solution energy, eV": {"against pure Ti": {"r²SCAN": 4.29, "PBEsol": 5.05, "RPBE": 4.27, "optB86b-vdW": 4.8}}, "agreement": "r²SCAN, PBEsol, RPBE and optB86b-vdW put it from 4.27 to 5.05 eV, a spread of 18% of r²SCAN's value.", "in r²SCAN": {"guest's nearest atoms' distances, Å": {"N": [1.93, 2.23, 2.35, 2.51]}, "guest's Bader charge, e": 0.03, "guest's Bader volume, Å³": 13.7, "guest's moment, μB": 0.0, "relaxation volume, Å³": 6.1, "those distances in the perfect crystal, Å": {"N": [2.14, 2.14, 2.16, 2.16, 2.16, 2.16]}, "guest's distance from the site, Å": 0.62, "largest move of a host atom, Å": 0.35, "strain energy of the fixed cell, eV": 0.03, "atoms around the guest (x y z from it, Å)": "N -1.92 -0.06 0.17; N 0.67 -0.11 -2.12; N 0.67 2.24 0.23; N 0.64 -2.42 0.23; Ti -1.58 -0.11 -2.00; N 0.65 -0.09 2.47; Ta -1.57 2.12 0.23; Ta -1.49 -2.22 0.20; Ta -1.48 -0.13 2.26; N 2.76 -0.11 0.19; Ta 0.58 2.00 -1.92; Ta 0.59 -2.22 -1.93; Ti 0.56 2.05 2.30; Ti 0.59 -2.20 2.29; N -1.57 2.07 -1.98; Ti 2.78 -0.04 -1.91; N -1.60 -2.26 -1.99; Ta 2.80 2.00 0.14"}}, "on the Ta site": {"solution energy, eV": {"against pure Ta": {"r²SCAN": 2.64, "PBEsol": 3.69, "RPBE": 2.82, "optB86b-vdW": 3.36}}, "agreement": "r²SCAN, PBEsol, RPBE and optB86b-vdW put it from 2.64 to 3.69 eV, a spread of 40% of r²SCAN's value.", "in r²SCAN": {"guest's nearest atoms' distances, Å": {"N": [1.93, 2.16, 2.38, 2.39]}, "guest's Bader charge, e": 0.07, "guest's Bader volume, Å³": 13.7, "guest's moment, μB": 0.0, "relaxation volume, Å³": 4.8, "those distances in the perfect crystal, Å": {"N": [2.16, 2.16, 2.16, 2.16, 2.19, 2.19]}, "guest's distance from the site, Å": 0.6, "largest move of a host atom, Å": 0.28, "strain energy of the fixed cell, eV": 0.02, "atoms around the guest (x y z from it, Å)": "N -1.92 0.02 -0.26; N 0.60 0.00 2.07; N 0.58 -2.29 -0.33; N 0.59 2.30 -0.32; Ti -1.65 0.02 1.91; Ti -1.57 -2.09 -0.29; Ti -1.55 2.11 -0.32; N 0.59 0.03 -2.61; N 2.71 0.01 -0.29; Ta -1.49 -0.02 -2.35; Ta 0.54 -2.08 1.79; Ta 0.53 2.08 1.80; Ti 0.55 -2.06 -2.36; Ti 0.55 2.10 -2.35; Ti 2.68 0.02 1.76; N -1.65 -2.16 1.88; N -1.64 2.19 1.87; Ti 2.64 -2.07 -0.29; Ti 2.66 2.09 -0.30"}}, "on the N site": {"solution energy, eV": {"against pure N": {"r²SCAN": 5.83, "PBEsol": 6.12, "RPBE": 5.08, "optB86b-vdW": 5.95}}, "agreement": "r²SCAN, PBEsol, RPBE and optB86b-vdW put it from 5.08 to 6.12 eV, a spread of 18% of r²SCAN's value.", "in r²SCAN": {"guest's nearest atoms' distances, Å": {"Ti": [2.25, 2.38, 2.38], "Ta": [2.41, 2.42, 2.52], "N": [2.93, 2.93]}, "guest's Bader charge, e": -1.37, "guest's Bader volume, Å³": 17.1, "guest's moment, μB": 0.0, "relaxation volume, Å³": 14.0, "those distances in the perfect crystal, Å": {"Ti": [2.14, 2.16, 2.16], "Ta": [2.16, 2.16, 2.19]}, "guest's distance from the site, Å": 0.16, "largest move of a host atom, Å": 0.28, "strain energy of the fixed cell, eV": 0.15, "atoms around the guest (x y z from it, Å)": "Ti -0.01 -0.01 2.25; Ti -0.05 2.36 -0.25; Ti 0.04 -2.37 -0.25; Ta 2.40 0.04 -0.28; Ta -2.40 -0.05 -0.28; Ta -0.01 0.00 -2.52; N 0.02 2.16 1.98; N -0.03 -2.16 1.98; N 2.18 -0.02 1.99; N -2.19 0.03 1.99; N 2.19 -2.15 -0.20; N 2.16 2.18 -0.18; N -2.20 2.15 -0.20; N -2.17 -2.19 -0.18; N 0.00 2.18 -2.34; N 0.00 -2.19 -2.34; N 2.15 0.00 -2.41; N -2.15 0.00 -2.41"}}, "added, as an interstitial": {"solution energy, eV": {"r²SCAN": 7.44, "PBEsol": 8.16, "RPBE": 7.35, "optB86b-vdW": 7.86}, "agreement": "r²SCAN, PBEsol, RPBE and optB86b-vdW put it from 7.35 to 8.16 eV, a spread of 11% of r²SCAN's value.", "in r²SCAN": {"form": "The guest lies off the sites, 1.55 Å from the nearest.", "guest's nearest atoms' distances, Å": {"N": [1.98, 1.98, 2.38, 2.38], "Ti": [2.19, 2.19]}, "guest's Bader charge, e": -0.18, "guest's Bader volume, Å³": 12.8, "guest's moment, μB": 0.0, "relaxation volume, Å³": 24.2, "atoms around the guest (x y z from it, Å)": "N -1.40 -0.32 1.37; N 1.40 -0.32 -1.37; Ti 1.48 -0.63 1.49; Ti -1.48 -0.63 -1.49; N 1.09 1.80 1.11; N -1.09 1.80 -1.11; Ta -1.20 1.95 1.20; Ta 1.20 1.95 -1.21; Ta -1.04 -2.43 0.99; Ta 1.04 -2.43 -0.99; N 1.14 -2.61 1.21; N -1.14 -2.61 -1.22", "strain energy of the fixed cell, eV": 0.46}}}, "run_times": ["r²SCAN relaxation of the perfect supercell, in our DFT code (128 atoms): 82 s on 16 vCPUs (AMD EPYC).", "r²SCAN single points at the full cutoff, on the fine mesh with a search for lower electronic states, and on the coarse mesh, in our DFT code (128 atoms): 733 s on 32 vCPUs (AMD EPYC).", "single points in PBEsol, RPBE, optB86b-vdW, in our DFT code (128 atoms): 118 s on 8 vCPUs (AMD EPYC).", "relaxations of a reference crystal or molecule in each functional, in our DFT code, 10 runs (1 to 8 atoms): 5 to 110 s each on 8 vCPUs (AMD EPYC).", "a search for single sites' forms with the learned potential PET-OMat-S 1.0, which only proposes structures, 3 runs (128 atoms): 124 to 196 s each on 4 vCPUs (AMD EPYC).", "r²SCAN relaxations of one site, in our DFT code, 3 runs (128 atoms): 353 to 466 s each on 8 vCPUs (AMD EPYC 9755).", "r²SCAN single points at the full cutoff, on the fine mesh with a search for lower electronic states, and on the coarse mesh, in our DFT code, 6 runs (128 to 129 atoms): 45 to 59 s each on one H100.", "single points in PBEsol, RPBE, optB86b-vdW, in our DFT code, 4 runs (128 to 129 atoms): 11 to 20 s each on one H100.", "a search for forms and paths with the learned potential PET-OMat-S 1.0, which only proposes structures (129 atoms): 617 s on 8 vCPUs (Intel Xeon).", "a stretch of the search for the lowest path, which is many r²SCAN relaxations and elastic bands, in our DFT code (129 atoms): 130 s on one H100."]}